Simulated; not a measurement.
{"subject": "Segregation of O to the Σ17 (410)[001] symmetric tilt boundary of Cu (fcc)", "series": ["Guests at the Σ17 (410)[001] symmetric tilt boundary of Cu (fcc), in which the guest changes", "O at the grain boundaries of Cu (fcc), in which the boundary changes", "O at the Σ17 (410)[001] symmetric tilt boundary of fcc metals, in which the host changes"], "method": "Plane-wave PAW r²SCAN, at a cutoff of 540 eV, with no spin–orbit coupling, zero-point energy or entropy. The periodic cell has 162 sites and one guest for every 0.79 nm² of the boundary, 9.1 Å from its images. Its size is fixed, and its second boundary, whose atoms are held, is 12.0 Å away. The learned potential PET-MAD proposed forms at the boundary from 64 starts. r²SCAN relaxed 8 of those forms, mostly the likeliest to be lowest. The perfect crystal, in a cell of 108 sites, was searched likewise. The starts had the guest both on sites and in holes, and an atom that it replaces goes to the perfect crystal. A guest beside a vacancy wasn't tried, and a large one may lie lower there. Relaxations ran to 0.015 eV/Å, looser than the program's default, on 4 k-points with a Gaussian smearing of 0.25 eV. Each energy is a single point on 32 k-points, at a smearing of 0.15 eV, with a search for lower electronic states, extrapolated to no smearing. In those the program solves a few k-points and interpolates to the rest, which isn't its default, and the search's trials take a coarser mesh. The other cells' meshes are about as dense. The other methods are such single points on r²SCAN's lowest structures, scaled to their own volume of Cu: PBEsol (510 eV, lengths × 0.9964) and RPBE (510 eV, lengths × 1.0269). Neighbours are an element's atoms up to 1.25 times as far as its nearest. A segregation energy is a form's energy less that of the guest's lowest form in the perfect crystal, so a negative one means that the boundary binds it. Whether the guest would dissolve or precipitate isn't tested.", "known_errors": "In our tests on 14 cases in metals, twice the area moved the lowest segregation energy by 0.04 eV on average (6% of the mean size, and at most 0.20 eV), and the change in the work of separation by 0.05 eV on average (5% of the mean size, and at most 0.39 eV). Harder searches on other potentials found a form over 0.05 eV lower, in the bulk or at the boundary, in none of 40 random cases, and on the faces in 1 of 40.", "lab_check": "This sort missed its lab check, of segregation energies in metals. Differences between guests' enthalpies in one metal were off by 0.43 eV, or 139% of their measured size. The median of three of our higher-energy boundaries stood for a polycrystal. Ours is the lowest site's energy at 0 K, while a measurement is made hot, and averages over many sites.", "clean_boundary": {"method": "r²SCAN", "crystal": "fcc", "sigma": 17, "disorientation_deg": 28.07, "energy_J_m2": 0.984, "excess_volume_A": 0.25, "work_of_separation_J_m2": 2.79, "roomiest_hole_radius_A": 2.03, "roomiest_hole_radius_in_the_bulk_A": 1.79, "repeat_in_coincidence_cells": 1, "found_by": "A search of 1,750 trials on interatomic potentials, ranked by the learned PET-MAD, varied the grains' slide, the boundary's number of atoms and its repeat, at the crystal's composition. r²SCAN relaxed the lowest candidates, and this is the lowest of those that ended soundly, or the simplest that ties with it."}, "in_the_perfect_crystal": [{"form": "interstitial", "r²SCAN": {"nearest_site_of_the_clean_cell_A": 1.79, "guest_to_neighbours_A": {"Cu": [1.96, 1.96, 1.96, 1.96, 1.97, 1.97]}, "guest_Voronoi_volume_A3": 7.6, "largest_move_of_the_host_A": 0.18, "guest_Bader_charge_e": -1.17}}, {"form": "in place of Cu", "r²SCAN": {"site_without_the_guest": {"neighbours": "12 Cu at a mean 2.53 Å", "Voronoi_volume_A3": 11.4}, "guest_off_that_site_A": 0.98, "guest_to_neighbours_A": {"Cu": [2.0, 2.0, 2.0, 2.01]}, "guest_Voronoi_volume_A3": 10.8, "largest_move_of_the_host_A": 0.07, "guest_Bader_charge_e": -1.06, "above_the_lowest_eV": 0.28}}], "at_the_boundary": [{"form": "interstitial, 0.2 Å from the plane", "such_places_per_nm2": 3.79, "r²SCAN": {"nearest_site_of_the_clean_cell_A": 1.78, "guest_to_neighbours_A": {"Cu": [1.95, 2.02, 2.06, 2.07, 2.07, 2.16]}, "guest_Voronoi_volume_A3": 8.8, "largest_move_of_the_host_A": 0.39, "guest_Bader_charge_e": -1.16, "segregation_energy_eV": -1.31}}, {"form": "interstitial, 1.4 Å from the plane", "such_places_per_nm2": 7.59, "r²SCAN": {"nearest_site_of_the_clean_cell_A": 1.45, "guest_to_neighbours_A": {"Cu": [1.97, 2.03, 2.06, 2.06, 2.06]}, "guest_Voronoi_volume_A3": 9.3, "largest_move_of_the_host_A": 0.52, "guest_Bader_charge_e": -1.11, "segregation_energy_eV": -0.99}}, {"form": "interstitial, 1.2 Å from the plane", "such_places_per_nm2": 15.18, "r²SCAN": {"nearest_site_of_the_clean_cell_A": 1.35, "guest_to_neighbours_A": {"Cu": [1.92, 1.94, 1.96, 1.98]}, "guest_Voronoi_volume_A3": 9.9, "largest_move_of_the_host_A": 0.58, "guest_Bader_charge_e": -1.09, "segregation_energy_eV": -0.92}}, {"form": "interstitial, 0.8 Å from the plane", "such_places_per_nm2": 7.59, "r²SCAN": {"nearest_site_of_the_clean_cell_A": 1.56, "guest_to_neighbours_A": {"Cu": [1.95, 1.98, 1.98, 1.99, 2.16]}, "guest_Voronoi_volume_A3": 9.7, "largest_move_of_the_host_A": 0.49, "guest_Bader_charge_e": -1.1, "segregation_energy_eV": -0.87}}, {"form": "near a site of Cu, whose atom it has pushed into a hole, 0.8 Å from the plane", "such_places_per_nm2": 7.59, "r²SCAN": {"site_without_the_guest": {"neighbours": "10 Cu at a mean 2.48 Å", "Voronoi_volume_A3": 11.9}, "guest_off_that_site_A": 0.96, "guest_to_neighbours_A": {"Cu": [1.97, 2.01, 2.05, 2.09, 2.22]}, "guest_Voronoi_volume_A3": 10.6, "largest_move_of_the_host_but_for_the_pushed_atom_A": 0.64, "guest_Bader_charge_e": -1.08, "segregation_energy_eV": -0.81}}, {"form": "in place of Cu, on the plane (the tightest site)", "such_places_per_nm2": 3.79, "r²SCAN": {"site_without_the_guest": {"neighbours": "10 Cu at a mean 2.42 Å", "Voronoi_volume_A3": 10.8}, "guest_off_that_site_A": 0.67, "guest_to_neighbours_A": {"Cu": [1.96, 1.97, 2.14, 2.18, 2.21, 2.28]}, "guest_Voronoi_volume_A3": 9.8, "largest_move_of_the_host_A": 0.2, "guest_Bader_charge_e": -1.09, "segregation_energy_eV": -0.74}}], "lowest_form": {"segregation_energy_eV": {"r²SCAN": -1.31, "PBEsol": -1.28, "RPBE": -1.1}, "agreement": "The methods agree on the sign. In r²SCAN, PBEsol and RPBE the boundary binds the guest. They span 0.21 eV, or 16% of the largest."}, "cohesion": {"method": "The cell is parted at the weakest cut that was found for the clean boundary (others may be as weak) by 13 Å of vacuum, with a dipole correction, and relaxed. The change in the work of separation is the guest's energy on the faces less that in its lowest form at the boundary (Rice and Wang's measure), so a positive one strengthens it and a negative one embrittles it. This is ideal brittle parting, with no plasticity, and it matters only as far as the guest gathers there. r²SCAN relaxed 6 of the potential's forms on the faces.", "lab_check": "This sort passed its lab check, of the sign of a guest's effect on cohesion in metals. Most of those measurements are loose, and the size of the change is unchecked.", "with_the_guest_in_its_lowest_form_on_or_just_under_either_face": {"form": "added, 0.5 Å beyond the outermost plane of a face", "r²SCAN": {"guest_to_neighbours_A": {"Cu": [1.95, 1.98, 1.98, 1.98]}, "largest_move_of_the_host_A": 0.13, "guest_Bader_charge_e": -1.08, "change_in_work_function_eV": 0.18, "segregation_energy_eV": -2.22}, "change_in_work_of_separation_eV_per_guest": {"r²SCAN": -0.91, "PBEsol": -1.06, "RPBE": -0.91}, "at_this_coverage": {"r²SCAN": {"J_m2": -0.18, "percent_of_the_clean_work": -6.6}}, "agreement": "The methods agree on the sign. In r²SCAN, PBEsol and RPBE it lowers the work of separation of the boundary. They span 0.15 eV, or 14% of the largest."}, "with_the_guest_left_where_that_cut_finds_it": {"form": "added, in the outermost plane of a face", "r²SCAN": {"guest_to_neighbours_A": {"Cu": [1.95, 1.97, 1.97, 1.97]}, "largest_move_of_the_host_A": 0.12, "guest_Bader_charge_e": -1.08, "change_in_work_function_eV": 0.11, "segregation_energy_eV": -2.22}, "change_in_work_of_separation_eV_per_guest": {"r²SCAN": -0.91, "PBEsol": -1.04, "RPBE": -0.92}, "at_this_coverage": {"r²SCAN": {"J_m2": -0.18, "percent_of_the_clean_work": -6.6}}, "agreement": "The methods agree on the sign. In r²SCAN, PBEsol and RPBE it lowers the work of this parting, which isn't the easiest. They span 0.13 eV, or 12% of the largest."}}, "structure": {"about": "The lowest form at the boundary, relaxed in r²SCAN, in Å, from the guest outwards. The boundary is normal to z.", "cell": [[5.363, -7.371, 0.0], [5.363, 7.371, 0.0], [0.0, 0.0, 23.923]], "atoms": "O 0.00 0.00 0.00; Cu -0.01 1.64 -1.06; Cu 0.00 -2.01 0.25; Cu -0.01 1.51 1.40; Cu 1.99 -0.12 0.54; Cu -2.00 -0.12 0.55; Cu 0.00 -0.60 -2.08; Cu -0.01 -0.65 2.57; Cu 1.78 -2.26 -1.65; Cu -1.79 -2.26 -1.65; Cu 1.80 1.13 -2.59; Cu -1.81 1.13 -2.59; Cu 1.81 -2.26 2.12; Cu -1.81 -2.26 2.12; Cu 1.81 1.06 2.98; Cu -1.82 1.06 2.98; Cu 0.00 3.66 0.23; Cu -3.53 1.51 -0.92; Cu 3.53 1.51 -0.92; Cu 1.79 3.33 -1.33; Cu -1.79 3.33 -1.33; Cu 3.61 -1.95 0.24; Cu 3.55 -0.62 -1.97; Cu -3.62 -1.95 0.24; Cu -3.56 -0.62 -1.97; Cu 1.79 3.26 1.77; Cu -1.80 3.26 1.77; Cu 1.80 -3.72 0.24; Cu -1.80 -3.72 0.24; Cu 3.67 1.51 1.40; Cu -3.67 1.51 1.40; Cu -0.01 2.95 -3.04; Cu 0.00 -4.09 -1.29; Cu -0.01 0.72 -4.24; Cu 1.79 -1.02 -3.81; Cu -1.80 -1.02 -3.81; Cu 0.00 -2.73 -3.39; Cu 3.62 -0.63 2.46; Cu 0.00 -4.05 1.78; Cu -3.63 -0.64 2.46; Cu -0.01 2.86 3.44; Cu -0.01 0.68 4.69; Cu -0.01 -2.75 3.89; Cu 1.80 -1.05 4.29; Cu -1.82 -1.04 4.29; Cu 0.00 5.15 -1.64; Cu -0.01 5.08 2.12; Cu 3.59 0.69 -4.23; Cu -3.60 0.69 -4.23; Cu 1.79 2.47 -4.71; Cu -1.81 2.47 -4.71; Cu 1.77 -4.47 -2.99; Cu -1.78 -4.48 -2.99; Cu -0.01 -1.44 -5.56; Cu 1.78 -4.48 3.46; Cu -1.80 -4.48 3.46; Cu 3.57 0.68 4.71; Cu -3.58 0.68 4.71; Cu 1.78 2.43 5.15; Cu -1.80 2.43 5.15; Cu 1.79 4.66 -3.41; Cu -1.80 4.66 -3.41; Cu -0.01 -1.46 6.03; Cu 1.78 0.28 -5.97; Cu -1.80 0.28 -5.97; Cu 1.77 4.62 3.87; Cu -1.79 4.62 3.87; Cu 1.77 -3.17 -5.14; Cu -1.79 -3.17 -5.14; Cu -0.01 4.21 -5.15; Cu 1.78 0.26 6.44; Cu -1.80 0.26 6.44; Cu 1.78 -3.19 5.61; Cu -1.80 -3.19 5.61; Cu -0.01 2.01 -6.39; Cu 0.00 -6.29 -2.48; Cu 3.56 -1.44 -5.57; Cu -3.58 -1.44 -5.57; Cu -0.01 -4.93 -4.67; Cu 0.00 -6.26 3.06; Cu -0.01 4.17 5.60; Cu -0.01 1.99 6.86; Cu -0.01 -4.93 5.17; Cu 3.57 -1.47 6.03; Cu -3.59 -1.47 6.03; Cu 0.00 7.31 0.09; Cu -0.01 6.35 -3.80; Cu 3.57 2.00 -6.39; Cu -3.59 2.00 -6.39; Cu -0.01 6.33 4.28; Cu -0.01 -0.15 -7.71; Cu 1.77 -1.86 -7.31; Cu -0.01 -3.62 -6.85; Cu -1.80 -1.86 -7.30; Cu 3.56 1.99 6.86; Cu -3.58 1.99 6.86; Cu 1.78 3.76 -6.86; Cu -1.80 3.76 -6.86; Cu -0.01 -3.63 7.32; Cu -0.01 -0.16 8.18; Cu 1.78 -1.88 7.77; Cu -1.80 -1.88 7.77; Cu 1.77 3.74 7.32; Cu -1.80 3.74 7.32; Cu 1.78 1.55 -8.13; Cu -1.80 1.55 -8.13; Cu 3.56 -0.15 -7.72; Cu -3.59 -0.15 -7.72; Cu 1.77 1.54 8.59; Cu -1.80 1.54 8.59; Cu 3.56 -0.16 8.18; Cu -3.59 -0.16 8.18; Cu -0.01 3.29 -8.53; Cu -0.01 5.51 -7.32; Cu -0.01 -7.10 -5.97; Cu -0.02 -2.26 -9.00; Cu -0.01 5.49 7.77; Cu -0.01 3.29 9.00; Cu -0.01 -7.11 6.44; Cu 1.77 -4.08 -8.53; Cu -1.80 -4.08 -8.53; Cu 1.77 -0.56 -9.54; Cu -1.80 -0.56 -9.54; Cu -0.02 -2.26 9.47; Cu -0.02 1.06 -9.88; Cu 3.56 -2.26 -9.01; Cu -3.59 -2.26 -9.01; Cu -0.01 -5.82 -8.13; Cu 1.77 -4.08 9.00; Cu -1.80 -4.08 9.00; Cu 1.77 -0.56 10.01; Cu -1.81 -0.56 10.01; Cu 3.56 -2.27 9.47; Cu -3.59 -2.27 9.47; Cu -0.01 -5.83 8.59; Cu -0.02 1.06 10.34; Cu 3.56 1.06 -9.88; Cu -3.59 1.06 -9.88; Cu 1.77 2.90 -10.20; Cu -1.80 2.90 -10.20; Cu 3.56 1.06 10.34; Cu -3.59 1.06 10.34; Cu 1.77 -2.69 -10.58; Cu -1.80 -2.69 -10.58; Cu -0.02 -4.48 -10.20; Cu 1.77 2.90 10.66; Cu -1.80 2.90 10.66; Cu 1.77 -2.69 11.04; Cu -1.80 -2.69 11.04; Cu -0.02 4.68 -10.58; Cu -0.02 -4.48 10.66; Cu -0.02 6.81 -9.54; Cu -0.02 -1.12 -11.73; Cu 1.77 0.73 -11.73; Cu -1.80 0.73 -11.73; Cu -0.02 4.68 11.04; Cu -0.02 2.54 -11.73; Cu -0.02 6.81 10.00; Cu 3.56 -1.12 -11.73; Cu -3.59 -1.12 -11.73; Cu 1.77 -4.83 -11.73; Cu -1.80 -4.83 -11.73; Cu -0.02 -6.64 -11.73"}, "run_times": ["relaxations with the learned potential PET-MAD, which propose the guest's sites, 3 runs (108 to 162 atoms): 90 to 527 s each on 16 vCPUs (AMD EPYC, Intel Xeon).", "r²SCAN relaxation, 4 runs (108 to 109 atoms): 102 to 119 s each on 8 vCPUs (AMD EPYC).", "r²SCAN single point, with a search for lower electronic states, in the DFT code, 6 runs (108 to 163 atoms): 39 to 108 s each on one H200.", "PBEsol stresses of the perfect crystal, for its lattice, in the DFT code (1 atoms): 4 s on 16 vCPUs (AMD EPYC).", "PBEsol single point, with a search for lower electronic states, in the DFT code, 7 runs (108 to 163 atoms): 24 to 45 s each on one H200.", "RPBE stresses of the perfect crystal, for its lattice, in the DFT code (1 atoms): 5 s on 16 vCPUs (AMD EPYC).", "RPBE single point, with a search for lower electronic states, in the DFT code, 7 runs (108 to 163 atoms): 30 to 51 s each on one H200.", "r²SCAN relaxation, 14 runs (162 to 163 atoms): 160 to 569 s each on 16 vCPUs (AMD EPYC, Intel Xeon).", "r²SCAN single point, with a search for lower electronic states, in the DFT code, 7 runs (162 to 163 atoms): 827 to 1,827 s each on 16 vCPUs (AMD EPYC, Intel Xeon).", "r²SCAN relaxation, 8 runs (162 to 163 atoms): 12 to 17 s each on one H200."]}